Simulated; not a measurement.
{"material": "I4/mcm CoSn₂(100) on Fm-3m HfO₂(111)", "family": "metals on semiconductors and insulators", "design": {"substrate": "HfO2 Fm-3m", "film": "CoSn2", "fit": 1}, "method": "One abrupt interface between two stoichiometric slabs in vacuum, at 0 K, with the film strained to the substrate. Indices are on the axes of each space group's standard setting. Each crystal was relaxed beforehand in r²SCAN+rVV10 in VASP. The learned potential PET-MAD ranked its faces and endings, and with D3 chose the arrangement, and but for magnetic metals and some other magnets set the film's thinning and inner displacements and each slab's far face, which DFT holds as they are. r²SCAN+rVV10 in our DFT code (PAW, 480 eV, dipole correction) relaxed up to 6 Å on each side of the interface, and the same atoms of each slab alone, for up to three pairs of endings. The values are those of the pair with the highest work of separation less the cost of its two cuts, which is the potential's less what the bare slabs gain in DFT. Band edges are those of the unstrained bulk crystals in HSE06, plus any spin–orbit shift from r²SCAN in VASP, lined up by the atoms' potentials in each slab's middle, and followed to the interface along any field there.", "check_against_measurements": {"summary": "The barriers were compared with published measurements on 249 pairs, whatever face was measured and with a pair's two barriers related by its measured gap, and were 0.45 eV off for electrons and 0.53 for holes (root mean square), with the largest misses on wide gaps. Their differences between two substrates under one metal beat predicting none, though for electrons only narrowly without the gaps of over 5 eV, but those between two metals on one substrate didn't: they were 0.44 eV off against 0.38, though 70% of those measured at 0.2 eV or more had the right sign. The works were compared with those of 62 pairs, mostly from liquid drops on ceramics or glass and then raised by 28% (the median by which the solid metals' calculated surface energies exceed their liquids' measured surface tensions), and were 0.76 J/m² too high on average, most of all on nitrides, SiC and diamond, and their differences were worse than predicting none (1.04 against 0.54 J/m²). The dipole is unchecked. Where two metals' barriers were calculated to differ by 0.65 eV or more, the measured difference was typically a third of that, so a ranking of metals is the calculation's, and may not hold in real contacts. The 25 electron barriers that were calculated at 0.6 eV or less, with 1.5 eV or more for holes, were 0.5 eV too low on average. About a fifth of the library was added after this comparison: most of its magnets, ordered alloys and semimetals, every crystal of over 24 atoms, and those with Pr, Nd or a noble gas. Eleven electron barriers with those metals, seven of them Cr's, were then 0.77 eV off, or 0.43 without Cr on BN, which was 2.2 eV too low. Three more were stopped unfinished.", "properties": {"electron barrier": {"bar": "missed, with an error in a change of substrate of 0.63 eV, against a bar of 0.40 and 1.31 for predicting no change", "least_change_taken_as_resolved": "0.65 eV"}, "hole barrier": {"bar": "missed, with an error in a change of substrate of 0.80 eV, against a bar of 0.40 and 1.71 for predicting no change", "least_change_taken_as_resolved": "0.8 eV"}}, "failed": {"a barrier's change between two metals on one substrate": "an error of 0.44 eV, against a bar of 0.40 and 0.38 for predicting no change", "work of separation": "an error in a change of 1.04 J/m², against a bar of 0.45 and 0.54 for predicting no change"}}, "known_limit": "Against measurements of liquid metals on crystals with a gap, this method's works of separation did worse than predicting no change. They are those of ideal, clean faces, and can be many times the measured ones, above all on diamond, SiC and nitrides. Our DFT code often warns that a k-mesh, which is shifted off Γ, lacks the crystal's symmetry. For 107 bulk crystals with that warning, the HSE06 gaps were within 0.1 eV of VASP's. Its effect on the slabs is untested.", "warnings": ["Nothing tests how far the two crystals would react in time, or whether this interface could be grown. Other faces, endings or oxygen contents can give very different values."], "substrate": {"formula": "HfO2", "space_group": "Fm-3m", "lattice_lengths_A": [5.038, 5.038, 5.038], "face": "(111)", "cells_in_the_ending": 1, "outer_planes_before_relaxing": "O, Hf at 0.7 Å, O at 1.5 Å, O at 2.9 Å", "on_the_relaxed_bare_face": "each element's outermost atom lies at a depth of 0.0 Å for O and 0.8 Å for Hf", "hse06_gap_eV": 5.43, "r2scan_rvv10_gap_without_spin_orbit_coupling_eV": 4.29, "spin_orbit_coupling_included": true, "bare_ionisation_energy_eV": 7.86, "bare_electron_affinity_eV": 2.43}, "film": {"formula": "CoSn2", "space_group": "I4/mcm", "lattice_lengths_A": [6.29, 6.29, 5.416], "face": "(100)", "cells_in_the_ending": 1, "outer_planes_before_relaxing": "Sn₂, Co₂ at 1.0 Å, Sn₂ at 2.1 Å", "on_the_relaxed_bare_face": "each element's outermost atom lies at a depth of 0.0 Å for Sn and 1.4 Å for Co", "note": "The lattice lengths are the unstrained crystal's, and the bare levels the strained film's.", "bare_work_function_eV": 4.43}, "fit": "2 cells of CoSn₂(100) on 6 of HfO₂(111), with [010] along [1-21], in 65.9 Å² and 174 atoms; the film is strained by −1.3% and −1.9% in the plane and +1.1% along its normal", "values": {"electron_barrier_eV": 1.86, "hole_barrier_eV": 3.57, "work_of_separation_J_per_m2": 0.43, "shortest_distance_across_A": 2.19, "interface_dipole_eV": 0.14}, "standard_errors": {}, "definitions": {"electron_barrier_eV": "The substrate's conduction edge less the Fermi level.", "hole_barrier_eV": "The Fermi level less the substrate's valence edge.", "work_of_separation_J_per_m2": "The energy to part the interface into two relaxed slabs, with the film still strained.", "shortest_distance_across_A": "The shortest distance between an atom of the substrate and one of the film.", "interface_dipole_eV": "How far joining raises the film's levels against the substrate's, from where a common vacuum level puts them."}, "search": ["the learned potential PET-MAD, with D3's dispersion, relaxed 32 placings, and has a work of separation of 0.68 J/m² for this one", "HfO₂ ends, before relaxing and in one cell of its face, in O, Hf at 0.7 Å, O at 1.5 Å, O at 2.9 Å", "CoSn₂ ends, before relaxing and in one cell of its face, in Sn₂, Co₂ at 1.0 Å, Sn₂ at 2.1 Å"], "other_endings": [], "bonding": "shortest distance across 2.19 Å (Sn–O, the film's atom first); contacts within 1.17 times their covalent radii and 0.7 Å of both atoms' shortest: Sn–O 1.5 per nm² at 2.19 Å, Sn–Hf 3.0 per nm² at 3.08–3.60 Å", "structure": {"cell_A": [[0.0, 6.17, 0.0], [-10.687, 0.0, 0.0], [0.0, 0.0, 46.08]], "symbols": "O Hf O O Hf O O Hf O O Hf O O Hf O O Hf O O Hf O O Hf O O Hf O O Hf O O Hf O O Hf O O Hf O O Hf O O Hf O O Hf O O Hf O O Hf O O Hf O O Hf O O Hf O O Hf O O Hf O O Hf O O Hf O O Hf O O Hf O O Hf O O Hf O O Hf O O Hf O O Hf O O Hf O O Hf O O Hf O O Hf O O Hf O O Hf O O Hf O O Hf O O Hf O O Hf O Sn Sn Co Co Sn Sn Sn Sn Co Co Sn Sn Sn Sn Co Co Sn Sn Sn Sn Co Co Sn Sn Sn Sn Co Co Sn Sn Sn Sn Co Co Sn Sn Sn Sn Co Co Sn Sn Sn Sn Co Co Sn Sn", "substrate_atoms": 126, "positions_from_the_learned_potential_A": [[-7.12, 2.06, 6.51], [-7.13, 6.16, 7.31], [-5.34, 1.03, 8.04], [-7.12, 6.17, 9.45], [-5.35, 1.03, 10.19], [-7.12, 2.06, 10.92], [-5.34, 1.03, 12.38], [-7.12, 2.06, 13.11], [-7.12, 0.0, 13.84], [-7.12, 2.06, 15.29], [-7.12, 0.0, 16.02], [-5.34, 1.03, 16.75], [-7.12, 0.0, 18.2], [-5.34, 1.03, 18.93], [-7.12, 2.06, 19.66], [-5.35, 1.03, 21.14], [-7.13, 2.05, 21.81], [-7.12, 6.15, 22.62], [-7.11, 2.05, 24.03], [-7.16, 6.13, 24.71], [-5.35, 1.02, 25.59], [-8.9, 5.14, 6.51], [-8.91, 3.08, 7.31], [-7.12, 4.11, 8.04], [-8.91, 3.08, 9.45], [-7.13, 4.11, 10.19], [-8.91, 5.14, 10.92], [-7.12, 4.11, 12.38], [-8.91, 5.14, 13.11], [-8.91, 3.09, 13.84], [-8.91, 5.14, 15.29], [-8.91, 3.09, 16.02], [-7.12, 4.11, 16.75], [-8.91, 3.09, 18.2], [-7.12, 4.11, 18.93], [-8.91, 5.14, 19.66], [-7.12, 4.11, 21.15], [-8.91, 5.12, 21.82], [-8.91, 3.05, 22.6], [-8.91, 5.09, 24.02], [-8.9, 3.03, 24.73], [-7.07, 4.13, 25.49], [-3.56, 2.06, 6.51], [-3.57, 6.16, 7.31], [-1.78, 1.03, 8.04], [-3.56, 6.17, 9.45], [-1.79, 1.03, 10.19], [-3.56, 2.06, 10.92], [-1.78, 1.03, 12.38], [-3.56, 2.06, 13.11], [-3.56, 0.0, 13.84], [-3.56, 2.06, 15.29], [-3.56, 0.0, 16.02], [-1.78, 1.03, 16.75], [-3.56, 0.0, 18.2], [-1.78, 1.03, 18.93], [-3.56, 2.06, 19.66], [-1.77, 1.04, 21.14], [-3.56, 2.07, 21.8], [-3.56, 0.06, 22.59], [-3.54, 2.09, 24.08], [-3.58, 0.06, 24.69], [-1.76, 1.03, 25.65], [-5.34, 5.14, 6.51], [-5.35, 3.08, 7.31], [-3.56, 4.11, 8.04], [-5.34, 3.08, 9.45], [-3.57, 4.11, 10.19], [-5.34, 5.14, 10.92], [-3.56, 4.11, 12.38], [-5.34, 5.14, 13.11], [-5.34, 3.09, 13.84], [-5.34, 5.14, 15.29], [-5.34, 3.09, 16.02], [-3.56, 4.11, 16.75], [-5.34, 3.09, 18.2], [-3.56, 4.11, 18.93], [-5.34, 5.14, 19.66], [-3.56, 4.14, 21.15], [-5.35, 5.15, 21.81], [-5.34, 3.08, 22.6], [-5.26, 5.14, 24.02], [-5.4, 3.09, 24.69], [-3.57, 4.14, 25.71], [-10.69, 2.06, 6.51], [-0.0, 6.16, 7.31], [-8.9, 1.03, 8.04], [-10.69, 6.17, 9.45], [-8.91, 1.03, 10.19], [-0.0, 2.06, 10.92], [-8.91, 1.03, 12.38], [0.0, 2.06, 13.11], [-0.0, 0.0, 13.84], [0.0, 2.06, 15.29], [-0.0, 0.0, 16.02], [-8.91, 1.03, 16.75], [-0.0, 0.0, 18.2], [-8.91, 1.03, 18.93], [0.0, 2.06, 19.66], [-8.91, 1.01, 21.15], [-10.68, 2.06, 21.81], [-0.01, 6.16, 22.62], [-0.03, 2.06, 24.04], [-10.64, 6.13, 24.71], [-8.91, 0.99, 25.47], [-1.78, 5.14, 6.51], [-1.78, 3.08, 7.31], [-10.69, 4.11, 8.04], [-1.78, 3.08, 9.45], [-0.01, 4.11, 10.19], [-1.78, 5.14, 10.92], [-0.0, 4.11, 12.38], [-1.78, 5.14, 13.11], [-1.78, 3.09, 13.84], [-1.78, 5.14, 15.29], [-1.78, 3.09, 16.02], [-0.0, 4.11, 16.75], [-1.78, 3.09, 18.2], [0.0, 4.11, 18.93], [-1.78, 5.14, 19.66], [-10.69, 4.12, 21.15], [-1.79, 5.16, 21.81], [-1.78, 3.1, 22.6], [-1.86, 5.16, 24.04], [-1.73, 3.12, 24.69], [-0.06, 4.15, 25.51], [-6.37, 4.33, 39.56], [-3.7, 1.06, 39.57], [-5.03, 2.7, 38.16], [-7.71, 2.7, 38.16], [-6.37, 0.59, 37.63], [-3.7, 4.82, 37.63], [-3.69, 1.61, 36.27], [-6.37, 3.79, 36.28], [-7.7, 5.79, 35.25], [-5.03, 5.79, 35.25], [-9.04, 3.73, 34.23], [-6.36, 1.68, 34.23], [-6.36, 4.76, 33.17], [-3.69, 0.64, 33.17], [-5.03, 2.7, 32.08], [-7.7, 2.7, 32.11], [-6.38, 0.68, 31.13], [-3.7, 4.72, 31.16], [-3.7, 1.7, 29.81], [-6.38, 3.7, 29.81], [-7.71, 5.79, 29.18], [-5.02, 5.78, 29.24], [-9.05, 4.1, 27.85], [-6.29, 1.27, 27.88], [-1.02, 4.33, 39.56], [-9.04, 1.06, 39.57], [-10.37, 2.7, 38.16], [-2.36, 2.7, 38.16], [-1.02, 0.59, 37.63], [-9.04, 4.82, 37.63], [-9.04, 1.61, 36.27], [-1.02, 3.79, 36.28], [-2.36, 5.79, 35.25], [-10.37, 5.79, 35.25], [-3.69, 3.73, 34.23], [-1.02, 1.68, 34.23], [-1.02, 4.76, 33.17], [-9.04, 0.64, 33.17], [-10.37, 2.7, 32.1], [-2.35, 2.7, 32.07], [-1.01, 0.68, 31.13], [-9.04, 4.72, 31.12], [-9.04, 1.72, 29.81], [-1.01, 3.7, 29.79], [-2.37, 5.77, 29.25], [-10.37, 5.78, 29.18], [-3.68, 4.13, 27.89], [-1.11, 1.24, 27.85]], "relaxed_positions_A": [[-7.12, 2.06, 6.51], [-7.13, 6.16, 7.31], [-5.34, 1.03, 8.04], [-7.12, 6.17, 9.45], [-5.35, 1.03, 10.19], [-7.12, 2.06, 10.92], [-5.34, 1.03, 12.38], [-7.12, 2.06, 13.11], [-7.12, 0.0, 13.84], [-7.12, 2.06, 15.29], [-7.12, 0.0, 16.02], [-5.34, 1.03, 16.75], [-7.12, 0.0, 18.2], [-5.34, 1.03, 18.93], [-7.12, 2.06, 19.66], [-5.35, 0.98, 21.08], [-7.17, 2.06, 21.85], [-7.13, 6.27, 22.72], [-7.26, 2.27, 24.1], [-7.15, 6.16, 24.79], [-5.37, 1.0, 25.38], [-8.9, 5.14, 6.51], [-8.91, 3.08, 7.31], [-7.12, 4.11, 8.04], [-8.91, 3.08, 9.45], [-7.13, 4.11, 10.19], [-8.91, 5.14, 10.92], [-7.12, 4.11, 12.38], [-8.91, 5.14, 13.11], [-8.91, 3.09, 13.84], [-8.91, 5.14, 15.29], [-8.91, 3.09, 16.02], [-7.12, 4.11, 16.75], [-8.91, 3.09, 18.2], [-7.12, 4.11, 18.93], [-8.91, 5.14, 19.66], [-7.07, 4.22, 21.16], [-8.91, 5.11, 21.86], [-8.91, 3.04, 22.25], [-8.91, 4.92, 24.01], [-8.9, 3.13, 25.11], [-7.0, 4.29, 25.64], [-3.56, 2.06, 6.51], [-3.57, 6.16, 7.31], [-1.78, 1.03, 8.04], [-3.56, 6.17, 9.45], [-1.79, 1.03, 10.19], [-3.56, 2.06, 10.92], [-1.78, 1.03, 12.38], [-3.56, 2.06, 13.11], [-3.56, 0.0, 13.84], [-3.56, 2.06, 15.29], [-3.56, 0.0, 16.02], [-1.78, 1.03, 16.75], [-3.56, 0.0, 18.2], [-1.78, 1.03, 18.93], [-3.56, 2.06, 19.66], [-1.77, 0.98, 21.08], [-3.56, 2.1, 21.88], [-3.56, 0.19, 22.67], [-3.56, 2.3, 24.14], [-3.57, 0.07, 24.73], [-1.75, 0.99, 25.39], [-5.34, 5.14, 6.51], [-5.35, 3.08, 7.31], [-3.56, 4.11, 8.04], [-5.34, 3.08, 9.45], [-3.57, 4.11, 10.19], [-5.34, 5.14, 10.92], [-3.56, 4.11, 12.38], [-5.34, 5.14, 13.11], [-5.34, 3.09, 13.84], [-5.34, 5.14, 15.29], [-5.34, 3.09, 16.02], [-3.56, 4.11, 16.75], [-5.34, 3.09, 18.2], [-3.56, 4.11, 18.93], [-5.34, 5.14, 19.66], [-3.56, 4.19, 21.21], [-5.35, 5.2, 21.84], [-5.39, 2.96, 22.57], [-5.24, 5.04, 23.93], [-5.44, 3.12, 24.69], [-3.57, 4.36, 25.82], [-10.69, 2.06, 6.51], [-0.0, 6.16, 7.31], [-8.9, 1.03, 8.04], [-10.69, 6.17, 9.45], [-8.91, 1.03, 10.19], [-0.0, 2.06, 10.92], [-8.91, 1.03, 12.38], [0.0, 2.06, 13.11], [0.0, 0.0, 13.84], [0.0, 2.06, 15.29], [0.0, 0.0, 16.02], [-8.91, 1.03, 16.75], [0.0, 0.0, 18.2], [-8.91, 1.03, 18.93], [0.0, 2.06, 19.66], [-8.91, 0.91, 21.09], [-10.64, 2.06, 21.85], [0.0, 6.27, 22.72], [0.13, 2.27, 24.1], [-10.67, 6.16, 24.79], [-8.91, 0.89, 25.5], [-1.78, 5.14, 6.51], [-1.78, 3.08, 7.31], [-10.69, 4.11, 8.04], [-1.78, 3.08, 9.45], [-0.01, 4.11, 10.19], [-1.78, 5.14, 10.92], [0.0, 4.11, 12.38], [-1.78, 5.14, 13.11], [-1.78, 3.09, 13.84], [-1.78, 5.14, 15.29], [-1.78, 3.09, 16.02], [0.0, 4.11, 16.75], [-1.78, 3.09, 18.2], [0.0, 4.11, 18.93], [-1.78, 5.14, 19.66], [-10.74, 4.22, 21.16], [-1.78, 5.2, 21.84], [-1.74, 2.96, 22.56], [-1.89, 5.04, 23.93], [-1.69, 3.12, 24.69], [-0.14, 4.29, 25.64], [-6.32, 4.27, 39.82], [-3.65, 1.0, 39.83], [-4.98, 2.63, 38.42], [-7.66, 2.63, 38.42], [-6.32, 0.52, 37.89], [-3.65, 4.75, 37.89], [-3.65, 1.55, 36.53], [-6.32, 3.73, 36.54], [-7.65, 5.72, 35.52], [-4.98, 5.72, 35.52], [-8.99, 3.66, 34.49], [-6.32, 1.61, 34.49], [-6.32, 4.7, 33.43], [-3.65, 0.58, 33.43], [-4.98, 2.64, 32.31], [-7.65, 2.63, 32.38], [-6.34, 0.63, 31.35], [-3.65, 4.66, 31.36], [-3.65, 1.64, 30.01], [-6.33, 3.63, 30.04], [-7.69, 5.68, 29.45], [-4.99, 5.74, 29.45], [-8.97, 3.95, 28.08], [-6.39, 1.17, 28.11], [-0.98, 4.27, 39.82], [-8.99, 1.0, 39.83], [-10.33, 2.63, 38.42], [-2.32, 2.63, 38.42], [-0.98, 0.52, 37.89], [-8.99, 4.75, 37.89], [-8.99, 1.55, 36.53], [-0.98, 3.73, 36.54], [-2.31, 5.72, 35.52], [-10.33, 5.72, 35.52], [-3.65, 3.66, 34.49], [-0.97, 1.61, 34.49], [-0.97, 4.7, 33.43], [-8.99, 0.58, 33.43], [-10.33, 2.63, 32.38], [-2.31, 2.64, 32.31], [-0.95, 0.63, 31.35], [-8.99, 4.62, 31.39], [-8.99, 1.65, 30.05], [-0.96, 3.63, 30.03], [-2.31, 5.74, 29.45], [-10.27, 5.67, 29.44], [-3.64, 4.19, 28.0], [-0.91, 1.16, 28.11]], "largest_force_eV_per_A": 0.062}, "run_times": ["structure search with the learned potential PET-MAD and D3 (174 atoms): 533 s on 16 vCPUs (AMD EPYC).", "r²SCAN+rVV10 potentials and edges of a bulk crystal in our DFT code (3 atoms): 7 s on 16 vCPUs (Intel Xeon).", "HSE06 band edges of a bulk crystal in our DFT code (3 atoms): 8 s on 16 vCPUs (Intel Xeon).", "r²SCAN+rVV10 relaxation of a slab in our DFT code, 3 runs (48 to 174 atoms): 87 to 2,678 s each on 16 vCPUs (AMD EPYC, Intel Xeon).", "r²SCAN+rVV10 single point of a slab in our DFT code (174 atoms): 616 s on 60 vCPUs (AMD EPYC).", "r²SCAN+rVV10 single point of a slab in our DFT code, 2 runs (48 to 126 atoms): 72 to 280 s each on 16 vCPUs (AMD EPYC)."]}